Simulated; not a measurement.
{"property": "local vibrational modes of a defect", "host": "monoclinic ZrO₂", "formula": "ZrO2", "defect": "Si on a site of Zr paired with an interstitial F", "symbol": "Si_Zr–F_i", "charge": "-1", "space_group_of_the_host": "P2_1/c", "series": ["Local modes of Si on a site of Zr paired with another defect, in monoclinic ZrO₂", "Local modes of Si_Zr–F_i in monoclinic ZrO₂, by charge", "Local modes of Si_Zr–F_i(-1) across hosts"], "method": "Every value is calculated by DFT, and not measured, in the plane-wave PAW program VASP 6.6.1, and is in the meta-GGA r²SCAN unless it's under another method's name. The cell has 72 sites, on the lattice of r²SCAN in our DFT code, with one mean-value k-point, a cutoff of 500 eV and the PAW files F_GW_new, O_GW_new, Si and Zr_sv_GW. Its charge has a uniform background, and its forces no correction for that. Each run began with a rough one in PBEsol, from neutral atoms, whose mismatch in charge can set off a BRMIX warning there. The form and spin that it starts from were the lowest at this charge in HSE06, in a search of many sites, shapes and spins in our DFT code, on an earlier build, in which this charge is stable for some Fermi levels. That leaves out states whose carrier spreads into the host's bands. Such a search misses a lower form in about 4% of cases. r²SCAN relaxed that start, and moved each light atom (F#2 and Si#1) by ±0.02 Å along three axes. The other force constants began as the perfect supercell's in r²SCAN, with guessed springs for new bonds. Those that a local mode needs were then calculated, by further moves along it, until at least 95% of it lay along calculated moves. That analysis is by our own code. To compare methods, the screened hybrid HSE06 and the GGAs PBEsol and RPBE were each set to relax the defect in that cell, and to move it there along the highest of those modes, up to three (only the highest of a degenerate set), allowing for a small change in their shape. All keep that one lattice. Each method's own would change its values. There is no dispersion term, spin–orbit coupling, temperature or zero-point expansion of the lattice.", "lab_check": "For modes of heavier atoms, r²SCAN passed a check against 45 measured lines in semiconductors, with none in an oxide. It found no mode for one. Its harmonic values of the rest were 2.0% off on average and 9% at worst, and its changes between defects in one host were 8% off, with the right sign in 269 of the 270 that were over 3%. HSE06 was about 2% off, and PBEsol and RPBE 3 to 4% too low. Over both H and heavier atoms, 45 isotope shifts were 4.6% off. Most of the measured lines were read in abstracts, reviews and tables, and no mode in a gap of the host's bands was among them.", "known_error": "In 95 defects in oxides, nitrides and other crystals with wide gaps, a cell of about twice this size changed local modes by 0.5% on average and 2.6% at most, but for one that relaxed otherwise. A 2×2×2 k-mesh changed those of about 120 defects by 0.2% on average and 3% at most. Harder PAW files at 950 eV changed 115 defects' modes by 0.5% on average and 7% at most. Moving every atom changed three defects' by at most 0.2%. A mode near a band's edge can count as local in one cell and not in another, and one can be missed if it's weakly localised, above all in a gap, or if it lies mostly on a displaced neighbour. Under 1,000 cm⁻¹ HSE06's values, which come from its forces, are now and then rough. ", "definitions": "A local mode here lies outside the perfect crystal's phonon bands (over 1% above their top, or in a gap and 2.5% clear of them), and has at least 30% of its kinetic energy on the light atoms and their neighbours. The defect's other atoms may have modes of their own, which are given apart, and only where they were calculated and lie over 2% above the bands. The point group is that of the atoms within about 3 Å of the defect, to 0.05 Å. Modes that it makes degenerate are given as one, at their mean, since the cell's shape and its k-points can split them, and can lower the point group too. Wavenumbers are harmonic unless they're called anharmonic, and are for each element's commonest isotope. Whether a mode shows in infrared absorption or Raman scattering isn't calculated. A light atom's force constants and own wavenumbers are with every other atom held, along its three principal axes, and aren't lines of a spectrum. Its quartiles are those of the wavenumbers among which its kinetic energy along that axis is shared once all atoms move. Inside the host's bands these are rough, since they rest mostly on the perfect crystal's force constants, and are no sharp lines. A small v is a vacancy.", "structure_in_r²SCAN": {"shape": "One Si lies 0.90 Å from a 7-fold site of Zr, with 1 F at 1.54 Å, 3 O at 1.59 to 1.62 Å and 1 Zr at 2.83 Å. One F lies 0.65 Å from a 7-fold site of Zr, with 1 Si at 1.54 Å and 7 O at 2.27 to 2.62 Å. Those two atoms are 1.54 Å apart.", "point_group": "C1", "atoms_Å": {"Si#1": "0.000 0.000 0.000", "F#2": "1.445 -0.392 0.350", "O#3": "-0.406 1.202 0.966", "O#4": "-1.007 -1.245 -0.001", "O#5": "-0.032 0.457 -1.558", "O#6": "1.611 -2.008 1.929", "O#7": "2.129 -2.066 -1.119", "O#8": "2.103 0.957 2.163", "O#9": "2.686 1.060 -1.032", "Zr#10": "-1.800 -0.766 -2.041"}, "largest_force_left_eV/Å": 0.009}, "electrons_in_r²SCAN": {"net_spin_μB": 0, "least_gap_within_one_spin_at_the_k_point_eV": 4.31, "energies_of_other_net_spins_above_it_unrelaxed_eV": {"2 μB": 4.39}}, "top_of_the_host's_phonon_bands_in_r²SCAN": "806 cm⁻¹, from the force constants of a perfect cell of 144 sites. Those lack the long-range field of the longest longitudinal optical waves, which may lie higher, or in a gap. Without that field a gap among the optical bands can also close, and a mode in it then isn't listed.", "local_modes": [{"r²SCAN_wavenumber_cm⁻¹": 1066, "degeneracy": 1, "lies": "32% above the host's phonon bands", "motion": "It's shared by Si#1 and F#2.", "shares_of_its_kinetic_energy": {"Si#1": 0.46, "F#2": 0.31, "O#4": 0.19, "O#5": 0.02}, "moves_for_a_longest_of_1": {"Si#1": "-0.94 -0.09 -0.30", "F#2": "0.93 -0.29 0.24", "O#3": "0.04 -0.03 0.00", "O#4": "0.54 0.64 -0.04", "O#5": "0.02 -0.10 0.27", "O#6": "0.02 0.08 -0.08", "O#7": "0.01 0.07 0.08", "O#8": "0.00 -0.04 -0.06", "O#9": "-0.01 -0.05 0.06"}, "changes_of_bonds_with_those_moves": {"Si#1–F#2": 1.93, "F#2–O#6": -0.56, "F#2–O#7": -0.42, "F#2–O#8": -0.35, "F#2–O#9": -0.23, "F#2–O#3": 0.75, "F#2–O#5": 0.57, "Si#1–O#4": -1.5, "Si#1–O#5": -0.57, "Si#1–Zr#10": -0.86}, "isotopes_in_r²SCAN": [{"change": "³⁰Si in place of ²⁸Si at Si#1", "wavenumber_cm⁻¹": 1050, "shift_cm⁻¹": -16.2}, {"change": "¹⁸O in place of ¹⁶O at O#4", "wavenumber_cm⁻¹": 1058, "shift_cm⁻¹": -7.7}], "by_method_cm⁻¹": {"r²SCAN": 1066, "HSE06": 1075, "PBEsol": 1038, "RPBE": 1042}, "methods'_range_as_%_of_their_mean": 3.4}, {"r²SCAN_wavenumber_cm⁻¹": 1036, "degeneracy": 1, "lies": "29% above the host's phonon bands", "motion": "It mainly stretches O#3–Si#1.", "shares_of_its_kinetic_energy": {"O#3": 0.47, "Si#1": 0.38, "O#4": 0.08, "F#2": 0.04}, "moves_for_a_longest_of_1": {"Si#1": "0.18 -0.57 -0.32", "F#2": "-0.25 0.06 -0.08", "O#3": "-0.28 0.75 0.60", "O#4": "0.24 0.33 -0.03", "O#5": "-0.02 -0.04 0.11", "O#8": "-0.04 0.04 0.02"}, "changes_of_bonds_with_those_moves": {"Si#1–F#2": -0.5, "F#2–O#6": 0.15, "F#2–O#7": 0.1, "F#2–O#8": 0.12, "F#2–O#3": 0.62, "F#2–O#5": -0.3, "F#2–O#4": -0.55, "Si#1–O#3": 1.67, "Si#1–O#4": -0.74, "Si#1–O#5": -0.26, "Si#1–Zr#10": -0.28}, "isotopes_in_r²SCAN": [{"change": "³⁰Si in place of ²⁸Si at Si#1", "wavenumber_cm⁻¹": 1023, "shift_cm⁻¹": -13.0}, {"change": "¹⁸O in place of ¹⁶O at O#3", "wavenumber_cm⁻¹": 1013, "shift_cm⁻¹": -23.2}], "by_method_cm⁻¹": {"r²SCAN": 1036, "HSE06": 1047, "PBEsol": 1013, "RPBE": 1013}, "methods'_range_as_%_of_their_mean": 3.4}, {"r²SCAN_wavenumber_cm⁻¹": 962, "degeneracy": 1, "lies": "19% above the host's phonon bands", "shares_of_its_kinetic_energy": {"O#4": 0.42, "Si#1": 0.25, "O#3": 0.13, "F#2": 0.11, "O#5": 0.07}, "moves_for_a_longest_of_1": {"Si#1": "0.01 0.32 -0.49", "F#2": "0.45 -0.13 0.11", "O#3": "-0.15 0.40 0.34", "O#4": "-0.61 -0.79 0.08", "O#5": "0.02 -0.12 0.39", "O#9": "0.03 -0.02 0.04"}, "changes_of_bonds_with_those_moves": {"Si#1–F#2": 0.65, "F#2–O#6": -0.24, "F#2–O#7": -0.19, "F#2–O#8": -0.14, "F#2–O#9": -0.1, "F#2–O#3": 0.83, "F#2–O#4": 1.2, "Si#1–O#3": 0.61, "Si#1–O#4": 1.25, "Si#1–O#5": -0.96, "Si#1–Zr#10": -0.28}, "isotopes_in_r²SCAN": [{"change": "³⁰Si in place of ²⁸Si at Si#1", "wavenumber_cm⁻¹": 954, "shift_cm⁻¹": -7.4}, {"change": "¹⁸O in place of ¹⁶O at O#4", "wavenumber_cm⁻¹": 938, "shift_cm⁻¹": -23.5}], "by_method_cm⁻¹": {"r²SCAN": 962, "HSE06": 971, "PBEsol": 937, "RPBE": 941}, "methods'_range_as_%_of_their_mean": 3.5}, {"r²SCAN_wavenumber_cm⁻¹": 911, "degeneracy": 1, "lies": "13% above the host's phonon bands", "shares_of_its_kinetic_energy": {"O#5": 0.6, "Si#1": 0.13, "O#3": 0.1, "F#2": 0.1, "O#4": 0.05}, "moves_for_a_longest_of_1": {"Si#1": "-0.14 -0.14 0.29", "F#2": "0.34 -0.11 0.10", "O#3": "-0.12 0.32 0.24", "O#4": "-0.19 -0.24 0.03", "O#5": "0.09 0.38 -0.92"}, "changes_of_bonds_with_those_moves": {"Si#1–F#2": 0.4, "F#2–O#6": -0.2, "F#2–O#7": -0.13, "F#2–O#8": -0.11, "F#2–O#3": 0.64, "F#2–O#5": 1.07, "F#2–O#4": 0.54, "Si#1–O#3": 0.31, "Si#1–O#4": 0.1, "Si#1–O#5": 1.3}, "isotopes_in_r²SCAN": [{"change": "³⁰Si in place of ²⁸Si at Si#1", "wavenumber_cm⁻¹": 906, "shift_cm⁻¹": -4.4}, {"change": "¹⁸O in place of ¹⁶O at O#5", "wavenumber_cm⁻¹": 879, "shift_cm⁻¹": -32.1}]}], "light_atoms_in_r²SCAN": [{"atom": "F#2", "neighbours_Å": {"Si#1": 1.538, "O#6": 2.265, "O#7": 2.33, "O#8": 2.353, "O#9": 2.357, "O#3": 2.519, "O#5": 2.558, "O#4": 2.62}, "principal_axes": [{"axis": "-0.92 0.30 -0.25", "force_constant_eV/Å²": 44.5, "own_wavenumber_cm⁻¹": 798, "quartiles_cm⁻¹": [330, 910, 1070]}, {"axis": "-0.26 0.02 0.97", "force_constant_eV/Å²": 9.04, "own_wavenumber_cm⁻¹": 360, "quartiles_cm⁻¹": [240, 260, 400]}, {"axis": "0.29 0.95 0.06", "force_constant_eV/Å²": 8.19, "own_wavenumber_cm⁻¹": 342, "quartiles_cm⁻¹": [200, 250, 420]}]}, {"atom": "Si#1", "neighbours_Å": {"F#2": 1.538, "O#3": 1.595, "O#4": 1.602, "O#5": 1.624, "Zr#10": 2.827}, "principal_axes": [{"axis": "-0.87 -0.18 -0.45", "force_constant_eV/Å²": 62.2, "own_wavenumber_cm⁻¹": 778, "quartiles_cm⁻¹": [340, 630, 1070]}, {"axis": "-0.40 0.79 0.46", "force_constant_eV/Å²": 52.9, "own_wavenumber_cm⁻¹": 717, "quartiles_cm⁻¹": [310, 520, 1040]}, {"axis": "0.28 0.58 -0.77", "force_constant_eV/Å²": 41.9, "own_wavenumber_cm⁻¹": 638, "quartiles_cm⁻¹": [330, 420, 910]}]}], "bonds_by_method_Å": {"Si#1–F#2": {"r²SCAN": 1.538, "HSE06": 1.535, "PBEsol": 1.548, "RPBE": 1.552}}, "host_crystal": {"primitive_cell_Å": ["5.1534 0.0000 -0.0098", "0.0000 5.2249 0.0000", "-0.8617 0.0000 5.2606"], "supercell_matrices": {"72 sites": [[-1, 1, 1], [-1, -1, 1], [1, 0, 2]]}}, "run_times": ["r²SCAN relaxation, force constants and local modes, in VASP, in the small cell (73 atoms): 4,268 s on 16 vCPUs (AMD EPYC).", "HSE06 relaxation and displacements, in VASP, in the small cell (73 atoms): 3,751 s on 32 vCPUs (AMD EPYC).", "PBEsol relaxation and displacements, in VASP, in the small cell (73 atoms): 983 s on 16 vCPUs (AMD EPYC).", "RPBE relaxation and displacements, in VASP, in the small cell (73 atoms): 1,058 s on 16 vCPUs (AMD EPYC).", "r²SCAN single point at another spin, in VASP, in the small cell (73 atoms): 229 s on 16 vCPUs (Intel Xeon)."]}